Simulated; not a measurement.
{"series": "Ordered monolayers: R = ethyl; bare Ag(111); 3.97 molecules per nm²", "what_changes": "the head", "about": "These values are gathered from the members' own records, and the series may have further members that aren't given here. A pair of members is compared in the methods that have both. The methods disagree on it if two put it in opposite orders, each by more than any stated margin, and it's otherwise too close to tell if one is within that margin. Signs are counted likewise. A percentage is null where the mean size is within the margin. Agreement between methods doesn't show that they're right.", "quantities": [{"quantity": "the energy of the equation, per molecule, in eV", "methods_and_checks": ["Plane-wave PAW DFT in VASP 6.6.1, at 0 K with no vibrations. rev-vdW-DF2 relaxed the structures, and r²SCAN+rVV10, optB88-vdW and BEEF-vdW are single points on those. These calculations missed our marks against measured monolayers, as their changes of work function are off by 69 to 87%, mostly too negative, and their energies are unchecked. A second, harder search of 55 random layers found a packing over 0.1 eV lower for 3 of them, by up to 0.3 eV (16%). It moved their changes of work function, which depend strongly on the packing, by about 0.14 eV (12%) on average, and by up to 1.6 eV."], "members": [{"member": "R–COOH → RCOO* + ½ H₂", "rev-vdW-DF2": -0.39, "r²SCAN+rVV10": -0.61, "optB88-vdW": -0.57, "BEEF-vdW": -0.17}, {"member": "R–PO(OH)₂ → RPO₃H* + ½ H₂", "rev-vdW-DF2": -1.24, "r²SCAN+rVV10": -1.52, "optB88-vdW": -1.44, "BEEF-vdW": -0.87}, {"member": "R–SH → RS* + ½ H₂", "rev-vdW-DF2": -0.79, "r²SCAN+rVV10": -0.94, "optB88-vdW": -0.86, "BEEF-vdW": -0.42}], "agreement": {"margin": 0.1, "all methods": {"on_each_member's_sign": {"agree": 3, "disagree": 0}, "on_each_pair's_order": {"agree": 3, "disagree": 0}}, "r²SCAN+rVV10 against rev-vdW-DF2": {"on_each_member's_sign": {"agree": 3, "disagree": 0}, "on_each_pair's_order": {"agree": 3, "disagree": 0}, "mean_difference": -0.217, "mean_absolute_difference_as_percent_of_the_mean_size": 26.9, "mean_absolute_difference_in_changes_between_members_as_percent_of_their_mean_size": 15.3}, "optB88-vdW against rev-vdW-DF2": {"on_each_member's_sign": {"agree": 3, "disagree": 0}, "on_each_pair's_order": {"agree": 3, "disagree": 0}, "mean_difference": -0.15, "mean_absolute_difference_as_percent_of_the_mean_size": 18.6, "mean_absolute_difference_in_changes_between_members_as_percent_of_their_mean_size": 15.3}, "BEEF-vdW against rev-vdW-DF2": {"on_each_member's_sign": {"agree": 3, "disagree": 0}, "on_each_pair's_order": {"agree": 3, "disagree": 0}, "mean_difference": 0.32, "mean_absolute_difference_as_percent_of_the_mean_size": 39.7, "mean_absolute_difference_in_changes_between_members_as_percent_of_their_mean_size": 17.6}}}, {"quantity": "the change of work function, in eV", "methods_and_checks": ["Plane-wave PAW DFT in VASP 6.6.1, at 0 K with no vibrations. rev-vdW-DF2 relaxed the structures, and r²SCAN+rVV10, optB88-vdW and BEEF-vdW are single points on those. These calculations missed our marks against measured monolayers, as their changes of work function are off by 69 to 87%, mostly too negative, and their energies are unchecked. A second, harder search of 55 random layers found a packing over 0.1 eV lower for 3 of them, by up to 0.3 eV (16%). It moved their changes of work function, which depend strongly on the packing, by about 0.14 eV (12%) on average, and by up to 1.6 eV."], "members": [{"member": "R–COOH → RCOO* + ½ H₂", "rev-vdW-DF2": -0.48, "r²SCAN+rVV10": -0.41, "optB88-vdW": -0.44, "BEEF-vdW": -0.25}, {"member": "R–PO(OH)₂ → RPO₃H* + ½ H₂", "rev-vdW-DF2": -0.65, "r²SCAN+rVV10": -0.59, "optB88-vdW": -0.62, "BEEF-vdW": -0.43}, {"member": "R–SH → RS* + ½ H₂", "rev-vdW-DF2": -0.61, "r²SCAN+rVV10": -0.53, "optB88-vdW": -0.56, "BEEF-vdW": -0.38}], "agreement": {"margin": 0.3, "all methods": {"on_each_member's_sign": {"agree": 2, "disagree": 0, "too_close_to_tell": 1}, "on_each_pair's_order": {"agree": 0, "disagree": 0, "too_close_to_tell": 3}}, "r²SCAN+rVV10 against rev-vdW-DF2": {"on_each_member's_sign": {"agree": 3, "disagree": 0}, "on_each_pair's_order": {"agree": 0, "disagree": 0, "too_close_to_tell": 3}, "mean_difference": 0.07, "mean_absolute_difference_as_percent_of_the_mean_size": 12.1, "mean_absolute_difference_in_changes_between_members_as_percent_of_their_mean_size": null}, "optB88-vdW against rev-vdW-DF2": {"on_each_member's_sign": {"agree": 3, "disagree": 0}, "on_each_pair's_order": {"agree": 0, "disagree": 0, "too_close_to_tell": 3}, "mean_difference": 0.04, "mean_absolute_difference_as_percent_of_the_mean_size": 6.9, "mean_absolute_difference_in_changes_between_members_as_percent_of_their_mean_size": null}, "BEEF-vdW against rev-vdW-DF2": {"on_each_member's_sign": {"agree": 2, "disagree": 0, "too_close_to_tell": 1}, "on_each_pair's_order": {"agree": 0, "disagree": 0, "too_close_to_tell": 3}, "mean_difference": 0.227, "mean_absolute_difference_as_percent_of_the_mean_size": 39.1, "mean_absolute_difference_in_changes_between_members_as_percent_of_their_mean_size": null}}}]}